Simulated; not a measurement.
{"formula": "FrFe2S3", "space_group": "Cmcm", "property": "Bader charges", "method": {"name": "r²SCAN+rVV10, with Bader's analysis of the density", "program": "our DFT code", "known_error": "In our tests on over 100 crystals, our DFT code's and VASP's mean charges of an element differed by 0.01 e in the median, and by about 0.3 e at most, in perchlorates, where our DFT code's match a calculation with all the electrons."}, "notes": ["A Bader charge is not an oxidation state: in a salt it's usually smaller, and in an alloy it also counts how the atoms share the space.", "Our own script averages the atoms' charges, and gives any maximum of the density on a bond between two like atoms of a non-metal or metalloid to those atoms.", "The values leave out spin–orbit coupling.", "The remaining notes are on the crystal's structure and ground state.", "Nearly all the compounds of Fr from which the hull is built are copies of like elements' compounds, so a missing competing phase is likelier than usual.", "Without a U, the gap in r²SCAN+rVV10 of a compound with moments on an open d shell can be several times too narrow.", "r²SCAN+rVV10 can choose the wrong magnetic order, or give one to a crystal that really has none."], "values": {"mean_charges_e": {"Fr": 0.84, "Fe": 1.0, "S": -0.95}, "mean_basin_volumes_Å3": {"Fr": 40.2, "Fe": 11.6, "S": 30.2}}, "structure": {"cell": {"a": 9.602, "b": 11.645, "c": 5.515}, "sites": [["Fr", "4c", 0, 0.1645, 0.25], ["Fe", "8e", 0.3617, 0, 0], ["S", "4c", 0, 0.6122, 0.25], ["S", "8g", 0.2373, 0.8934, 0.25]], "relaxed_in": "r²SCAN+rVV10", "starting_structure": "a guess, made by putting other elements into another crystal's structure, with its cell estimated from like compounds, by learned potentials and a fit to DFT's volumes"}, "ground_state": {"method": "r²SCAN+rVV10", "program": "our DFT code", "energy_above_hull_meV_per_atom": 0, "magnetic_order": "antiferromagnetic"}, "run_times": {"this_property": ["Our DFT code, r²SCAN+rVV10 single point with Bader charges (24 atoms, 72 k-points, spin-polarised): 90 s on 16 vCPUs (Intel Xeon)."]}}